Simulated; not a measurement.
{"formula": "NiTa4S8", "space_group": "P6_3/mmc", "property": "plasma frequency and Fermi velocity", "method": {"name": "r²SCAN", "program": "The DFT code and BoltzTraP2 26.3.1", "known_error": "In our tests on 28 metals, its plasma frequencies missed the measured ones by 13% in the median and were mostly too high, most of all in the magnets Fe and FeSn, at 1.7 and 2.6 times the measured."}, "notes": ["BoltzTraP2 interpolated the bands from 120 irreducible k-points. The sums over the Fermi surface are at 300 K, without spin–orbit coupling. The plasma frequency is Drude's, unscreened. All electrons are taken to have one mean free path λ, which isn't calculated. Correlations that make electrons heavier are left out.", "These are the figures of the magnetic order that is given, and can change much with that order.", "The remaining notes are on the crystal's structure and ground state.", "Without a U, r²SCAN can turn an insulating sulfide or selenide with moments into a metal, as r²SCAN did GaV₄S₈ in our tests, though most such metals had no gap in HSE06 either.", "r²SCAN can give a metal moments that are too large, or that the real one lacks, and can choose the wrong order."], "caution": "The crystal's structure or ground state is in some doubt; see the notes after the results.", "structure": {"cell": {"a": 6.658, "c": 12.035}, "sites": [["Ni", "2a", 0, 0, 0], ["Ta", "2b", 0, 0, 0.25], ["Ta", "6h", 0.4929, 0.9858, 0.25], ["S", "4f", "1/3", "2/3", 0.117], ["S", "12k", 0.1672, 0.3344, 0.6216]], "relaxed_in": "r²SCAN", "starting_structure": "a guess, made by putting other elements into another crystal's structure, and relaxing or resizing it with learned potentials"}, "values": {"plasma_frequency_eV": 1.33, "rms_fermi_velocity_1e5_m_per_s": 2.11, "resistivity_times_mean_free_path_1e-16_ohm_m2": 61.8, "lowest_plasma_frequency_eV": 0.81, "highest_plasma_frequency_eV": 1.53, "resistivity_times_mean_free_path_along_best_axis_1e-16_ohm_m2": 47.7, "resistivity_times_mean_free_path_along_worst_axis_1e-16_ohm_m2": 151, "spin_polarisation_of_current_percent": 19}, "ground_state": {"method": "r²SCAN", "program": "dft", "energy_above_hull_meV_per_atom": 0, "magnetic_order": "ferromagnetic"}, "notes_on_the_results": {"notes": ["The plasma frequency is 1.53 eV in the ab plane and 0.81 along c, with a root mean square of 1.33.", "The resistivity times λ is 47.7 × 10⁻¹⁶ Ω m² in the ab plane and 151 along c, with a harmonic mean of 61.8.", "The mean plasma frequency is 1.02 eV for the majority spin and 0.85 eV for the minority spin, which add in squares. In these sums the two spins have 0.16 and 0.11 states per eV and atom, with root-mean-square velocities of 2.13 and 2.09 × 10⁵ m/s. With one relaxation time, the current's spin polarisation is 19%, in favour of the majority spin.", "The remaining notes are on the crystal's structure and ground state.", "Learned potentials relaxed some other structures of this formula and put them higher, and DFT didn't calculate them, so one may still be lower."]}, "run_times": {"this_property": ["r²SCAN single point with band energies, 5 runs (26 atoms, 256 k-points, spin-polarised): from 60 s (bands at 24 k-points) to 4.2 min (bands at 320 k-points) on 16 vCPUs, summing to 9.1 min.", "BoltzTraP2, band interpolation and Boltzmann transport, 3 runs (26 atoms, 16 bands): from 4 s (56 irreducible k-points) to 6 s (24 irreducible k-points) on 4 vCPUs (AMD EPYC), summing to 15 s.", "Together these used 2.4 vCPU-hours."]}}